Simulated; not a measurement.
{"property": "energy of slip along a plane", "host": "CdS", "host_structure": "wurtzite", "slip": "slip by 1/3[1 -1 0 0] on (0 0 0 1), in the glide set", "condition": "+3% of normal strain", "series": ["The slip by 1/3[1 -1 0 0] on (0 0 0 1), in the glide set in wurtzite CdS, by normal strain"], "definition": "It's the generalised stacking-fault energy: the excess over the perfect crystal, for each unit of area, as the crystal above a plane slips on that below. Its highest value is the unstable fault energy, and isn't a dislocation's Peierls barrier. On the straight path the atoms and the cell relax only along the normal. No atom relaxes along the vector, and the plane keeps its smallest cell, so a lower route may exist. Where the plane has unlike gaps between its layers of atoms, the curve is for one of them, which the structure shows. The strain lies along the normal, with the plane's lattice held. Every functional's energy is at r²SCAN's constant normal stress, and counts the work done against that, which is most of the strain's effect, so their agreement on it says little.", "method": "r²SCAN, with plane waves and PAW, in a leaning periodic cell of 12 atoms with no vacuum, and one slip plane in its 21 Å. The learned potential PET-MAD mapped 99 shifts, up to 0.8 Å to either side of the straight path, in the unstrained neutral crystal. It found no route over 4% lower, and r²SCAN's top fell by under 2% when it was shaken and freed sideways. The plane waves faded out smoothly about a cutoff of 390 eV, with Gaussian smearing of 0.05 eV, and energies are taken to zero width. It was relaxed on 7×7×1 k-points, and its energy is on 11×11×1. The DFT code's search for lower electronic states ran on each final structure, and included magnetic ones. HSE06, PBEsol and LDA repeated the highest points and the end as single points on r²SCAN's structures, at 300, 300 and 300 eV. The structures were scaled by 0.991 for PBEsol and 0.979 for LDA, which brings the pure host to that functional's own volume. HSE06 took the coarser mesh, and its energies add r²SCAN's change from that to the finer one. There is no spin–orbit coupling, and no vibration or temperature. Neighbours are listed out to 3.10 Å, or to 1.22 times the nearest one's distance if that is more.", "known_errors": "The energy of slip hasn't been checked against measurements. Cells half as long again moved six curves' tops by 0.3% on average. A search on a wider grid, with about four times the points, found no lower unbroken path for any of 20 curves drawn at random. The effect of strain or of carriers hasn't been checked against measurements.", "geometry_r2SCAN": {"vector_in_the_printed_cells_ang": [0.0, 2.404, 0.0], "its_length_ang": 2.404, "gap_between_the_atomic_planes_ang": 0.9}, "straight_path": {"highest_energy_mJ_per_m2": {"r2SCAN": 540, "HSE06": 520, "PBEsol": 553, "LDA": 619}, "its_share_of_the_vector": 0.5, "steepest_slope_r2SCAN_GPa": 7.47, "curve_r2SCAN": {"share_of_the_vector": [0.1, 0.2, 0.3, 0.4, 0.5, 0.6, 0.7, 0.8, 0.9, 1.0], "energy_mJ_per_m2": [100, 275, 421, 510, 540, 512, 426, 282, 109], "restoring_stress_GPa": [6.85, 7.07, 4.92, 2.44, 0.04, -2.36, -4.82, -6.96, -6.76, 0.0], "expansion_along_the_normal_ang": [0.05, 0.15, 0.23, 0.28, 0.3, 0.28, 0.23, 0.15, 0.06, 0.01], "gap_on_the_mesh_eV": [1.92, 1.75, 1.6, 1.51, 1.47, 1.5, 1.59, 1.73, 1.87, 1.95], "shortest_distance_across_the_plane_ang": ["S–Cd 2.49", "S–Cd 2.45", "S–Cd 2.43", "S–Cd 2.42", "S–Cd 2.42", "S–Cd 2.42", "S–Cd 2.43", "S–Cd 2.45", "S–Cd 2.49", "S–Cd 2.57"]}, "at_the_highest_point_r2SCAN": {"on_the_coarser_mesh_mJ_per_m2": 540, "nearest_inequivalent_atoms": [{"element": "S", "height_ang": -4.09, "neighbours_ang": "4 Cd at 2.571", "bader_charge_e": -0.94}, {"element": "Cd", "height_ang": -3.17, "neighbours_ang": "1 S at 2.557, 3 S at 2.572", "bader_charge_e": 0.96}, {"element": "S", "height_ang": -0.61, "neighbours_ang": "2 Cd at 2.418, 1 Cd at 2.557", "bader_charge_e": -0.94}, {"element": "Cd", "height_ang": 0.61, "neighbours_ang": "2 S at 2.418, 1 S at 2.552", "bader_charge_e": 0.92}, {"element": "S", "height_ang": 3.17, "neighbours_ang": "1 Cd at 2.552, 3 Cd at 2.575", "bader_charge_e": -0.94}, {"element": "Cd", "height_ang": 4.09, "neighbours_ang": "1 S at 2.568, 3 S at 2.575", "bader_charge_e": 0.95}], "cell_ang": [[4.164, 0.0, 0.0], [2.082, 3.606, 0.0], [0.0, 1.202, 21.203]], "atoms_ang": ["Cd 2.082 1.202 0.302", "S 2.082 1.202 2.870", "Cd 4.164 2.404 3.784", "S 4.164 2.404 6.341", "Cd 2.082 2.404 7.570", "S 2.082 2.404 10.122", "Cd 4.164 3.606 11.043", "S 4.164 3.606 13.611", "Cd 2.082 2.404 14.531", "S 2.082 2.404 17.098", "Cd 4.164 3.606 18.018", "S 4.164 3.606 20.586"]}}, "perfect_crystal_r2SCAN": {"space_group": "P6_3mc (186)", "unstrained_cell_to_which_the_indices_refer": {"a_ang": 4.164, "b_ang": 4.164, "c_ang": 6.765, "alpha": 90.0, "beta": 90.0, "gamma": 120.0}, "bulk_modulus_at_fixed_shape_and_sites_GPa": 60, "unstrained_gap_eV": 1.64, "stress_xx_yy_zz_GPa_tension_positive": [1.2, 1.2, 2.7], "atoms": [{"element": "Cd", "neighbours_ang": "3 S at 2.567, 1 S at 2.584", "bader_charge_e": 0.95}, {"element": "S", "neighbours_ang": "3 Cd at 2.567, 1 Cd at 2.584", "bader_charge_e": -0.95}]}, "run_times": ["r²SCAN relaxation of the perfect crystal, in the DFT code (4 atoms): 13 s on 8 vCPUs (AMD EPYC).", "a search of paths of slip on the learned potential PET-MAD (8 atoms): 21 s on 16 vCPUs (AMD EPYC).", "r²SCAN single points of the perfect crystal, in the DFT code (12 atoms): 24 s on 8 vCPUs (AMD EPYC 9755).", "r²SCAN relaxations and single points along a slip, in the DFT code, 2 runs (12 atoms): 58 to 309 s each on 16 vCPUs (Intel Xeon 6975P-C).", "HSE06 single points on r²SCAN's structures, in the DFT code (12 atoms): 144 s on 16 vCPUs (Intel Xeon 6975P-C).", "PBEsol search for the perfect crystal's volume, in the DFT code (4 atoms): 5 s on 8 vCPUs (AMD EPYC).", "PBEsol single points on r²SCAN's structures, in the DFT code (12 atoms): 27 s on 16 vCPUs (Intel Xeon 6975P-C).", "LDA search for the perfect crystal's volume, in the DFT code (4 atoms): 4 s on 8 vCPUs (AMD EPYC).", "LDA single points on r²SCAN's structures, in the DFT code (12 atoms): 19 s on 16 vCPUs (Intel Xeon 6975P-C)."]}